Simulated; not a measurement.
{"series": "Thermal ALD from MoF6 and SiH4", "what_changes": "the film or its face", "about": "These values are gathered from the members' own records, and the series may have further members that aren't given here. A pair of members is compared in the methods that have both. The methods disagree on it if two put it in opposite orders, each by more than any stated margin, and it's otherwise too close to tell if one is within that margin. Signs are counted likewise. A percentage is null where the mean size is within the margin. Agreement between methods doesn't show that they're right.", "quantities": [{"quantity": "the lowest temperature at which the film grows, limited or not, in K", "methods_and_checks": ["Our own mean-field simulations of thermal ALD on one face of the film, every 25 °C from 50 to 650 °C, with rate constants from plane-wave DFT: rev-vdW-DF2's structures and vibrations, and each functional's single points. Doses are 10 Pa of the precursor for 2 s and 100 Pa of each co-reactant for 10 s. optB88-vdW is close kin to rev-vdW-DF2, and RPBE has no dispersion, which can give a molecule a false barrier to landing. The model has only the film's own surface and buries free carbon only where a quantity says so, so it can miss the decomposition that ends a real window. It assumes that by-products never return, so that an uphill cycle can run, that a dose of Si or B limits itself, and that just one layer of a compound film can react in a cycle, and mixes freely. It also assumes that H and a co-reactant's own species don't crowd the precursor's, though in DFT's layers they do. Many windows rest on that, so a note gives rev-vdW-DF2's value with shared crowding where it differs. Each cycle has its own list of steps, whose choice can change a carbon-bearing precursor's growth hundreds of times, and decide whether there is any. A full layer can jam, since a step's products need their whole size in it, which can give a false lack of growth. Growth can be very sensitive to those sizes: making one residue 7% smaller cut one cycle's a hundredfold, and giving fragments that differ only in H their own sizes, in place of one, moved some onsets by over 200 K, in several functionals alike. Growth counts as the film's where it's near its composition, the precursor doesn't go on depositing with its residues, and no one foreign solid stays favoured, with over one atom a nm² of its foreign elements on the face, through all the doses (in unlimited growth, the precursor's) of the last cycle, or of most of the last ones where they swing. One usually is after some dose, so a real film may be impure. Growth doesn't count as self-limited where a longer dose of the precursor, or of a co-reactant with Al or Zn, was found to raise the deposit steeply, to several layers. All four functionals put every checked deposition from a halide, a carbonyl or RuO4 too far uphill, by about half of its enthalpy's mean size, so a lack of growth, or etching, may be false even where they agree. This model missed our pass mark against published processes (70% of each outcome right, and temperatures within 50 K, better than guessing their median and 75% in order). So did an earlier version, whose cases guided its changes. It ran at its own doses, on flat faces, and is fitted to no case, but wasn't built blind to any. Growth counted, self-limited or not, at any temperature that the paper tried, unless one foreign solid stayed favoured. The figures are rev-vdW-DF2's. Its new cases are too few for a pass. Of 6 processes that grew the metal, it grew it in 3, but all of those are just old cases with one more dose. In 6 that grew an oxide or a nitride, it grew no metal, but nothing else either. For 7 precursors, its temperatures of decomposition were a mean 219 K from the published ones (42% of the absolute temperature; +162 K with its sign), or 120 K (23%; +40 K) if their carbon can become graphite, against 85 K for guessing their median. Many of the published ones are only upper bounds, and one is disputed. On the old cases, which are no test of the changes, it grew the metal in 19 of the 24 that did (RPBE in 4, and rev-vdW-DF2 in 2 if every adsorbate crowds every other), and wrongly in 3 of the 11 that didn't. It was off by 78 K (16%; +58 K) in 18 lowest reported temperatures of growth, against 47 K for guessing, and by 267 K (50%; +255 K) in 8 of decomposition, or 126 K (24%; +37 K) with graphite, against 86 K. Temperatures outside 50 to 650 °C count as those ends, and without graphite 9 of the 15 precursors didn't decompose below 650 °C. Most of the processes that grew the metal burn the ligands of Ru, Rh or Ir, and none confirms the model's growth from a chloride, or of a silicide or an aluminide. The model also missed our pass mark on published processes for Co, Cu, Ni, Pt, W and four nitrides, with no silicide or aluminide among them. They were listed beforehand, but the model was then changed after runs on closely related cycles, and a few weren't calculated. In rev-vdW-DF2 it grew the metal in 13 of 15 that did (7 if every adsorbate crowds every other, and 4 in RPBE), though two of those were only a Cu precursor's own decomposition. The count stayed at 13 until more of nitrogen's steps were added, which made it 14, but that came after these results had been seen, so the gain is no test. It grew the metal in just 2 of 12 more that had been set aside as poorer tests. It grew a conducting nitride in 2 of 10 that did, and only from 450 °C. Of 28 that gave an oxide, another nitride or nothing, it wrongly grew the conductor in 11 (4 with that crowding), and nothing in 14. With O₂ or O₃ as the only co-reactant, all 12 processes of Co, Cu, Ni and W really gave oxides, but it gave the metal in 7. It was off by a mean 122 K (23% of the absolute temperature; +89 K with its sign) in 11 lowest reported temperatures of growth, most of all on the nitrides, against 79 K for guessing their median. In 11 temperatures of decomposition, many only bounds and none on Cu or Ni, it was off by 264 K (51%; +264 K), or 135 K (26%; +84 K) with graphite, against 66 K. Those figures count as 650 °C the 2 that didn't grow below that, and the 7 that didn't decompose (1 with graphite)."], "members": [{"member": "Mo(110)", "note": "With shared crowding, none. The cycles already deposit from 323 K in rev-vdW-DF2 (solid MoSi2), 323 K in optB88-vdW (solid Mo5Si3) and 323 K in RPBE (solid Mo3Si), and only the favouring of that solid keeps this from counting. How much of it would form wasn't calculated. At 250 °C rev-vdW-DF2 favours solid Si after SiH4, by 2.54 eV an atom. The model keeps such atoms on top, for another dose to remove, so a real film may be less pure, or that solid. MoF5 leaves as fast as its vapour pressure in the model allows at 50 to 75 °C in r²SCAN+rVV10. That rate is an upper bound, and the pressure can be several powers of ten off, so any etching, onset or end of growth there is unsure. At 50 °C in RPBE the cycles don't settle, but swing, and their mean is given. Such swings need the model's uniform layer, and may not be real.", "rev-vdW-DF2": 348.0, "r²SCAN+rVV10": 398.0, "optB88-vdW": 348.0, "RPBE": 348.0}, {"member": "Mo(111)", "note": "With shared crowding, none. The cycles already deposit from 423 K in RPBE (solid MoSi2), and only the favouring of that solid keeps this from counting. How much of it would form wasn't calculated. The model keeps such atoms on top, for another dose to remove, so a real film may be less pure, or that solid. MoF5 leaves as fast as its vapour pressure in the model allows at 50 to 75 °C in r²SCAN+rVV10. That rate is an upper bound, and the pressure can be several powers of ten off, so any etching, onset or end of growth there is unsure. Whether the film grows up to 400 °C in rev-vdW-DF2 is reversed if a metal atom can join or leave the film with one halogen, as at a kink. Near or below the simulated amounts of F*, DFT's layers rebuild the face or react, so their saturation is unsure, and a real face may go on reacting.", "rev-vdW-DF2": 573.0, "r²SCAN+rVV10": 698.0, "optB88-vdW": 573.0, "RPBE": 498.0}, {"member": "Mo(321)", "note": "Perhaps lower in rev-vdW-DF2, optB88-vdW and RPBE. With shared crowding, 723 K. The cycles already deposit from 323 K in r²SCAN+rVV10 (solid Mo5Si3), and only the favouring of that solid keeps this from counting. How much of it would form wasn't calculated. At 225 °C rev-vdW-DF2 favours solid MoF3 after MoF6, by 0.09 eV an atom; and MoSi2 after SiH4, by 1.07 eV an atom. The model keeps such atoms on top, for another dose to remove, so a real film may be less pure, or that solid. In the model all sites are alike, and each fragment and top has the best place that was found, so on this face every site can act as the step's edge, and the terraces have no paths of their own. MoF4 or MoF5 leaves as fast as its vapour pressure in the model allows at 50 to 75 and 200 °C in r²SCAN+rVV10; 50 °C in optB88-vdW. That rate is an upper bound, and the pressure can be several powers of ten off, so any etching, onset or end of growth there is unsure. Up to 400 °C the film is etched as MoF4 in only some functionals (400 °C in RPBE), so that may be their error.", "rev-vdW-DF2": 323.0, "r²SCAN+rVV10": 348.0, "optB88-vdW": 323.0, "RPBE": 323.0}, {"member": "Mo₃Si(110)", "note": "None up to 923 K in rev-vdW-DF2, r²SCAN+rVV10, optB88-vdW and RPBE. MoF4 leaves as fast as its vapour pressure in the model allows at 225 °C in r²SCAN+rVV10. That rate is an upper bound, and the pressure can be several powers of ten off, so any etching, onset or end of growth there is unsure. In rev-vdW-DF2 at 175 to 400 °C a dose converts or removes nearly all of the main solid in the one layer within reach, so with a deeper reach it might go on. Near or below the simulated amounts of F*, DFT's layers rebuild the face or react, so their saturation is unsure, and a real face may go on reacting."}, {"member": "Mo₅Si₃(110)", "note": "None up to 923 K in rev-vdW-DF2, r²SCAN+rVV10, optB88-vdW and RPBE. MoF5 leaves as fast as its vapour pressure in the model allows at 50 to 75 °C in r²SCAN+rVV10. That rate is an upper bound, and the pressure can be several powers of ten off, so any etching, onset or end of growth there is unsure. Near or below the simulated amounts of F*, DFT's layers rebuild the face or react, so their saturation is unsure, and a real face may go on reacting."}, {"member": "hexagonal MoSi₂(10-11)", "note": "With shared crowding, 573 K. MoF4 leaves as fast as its vapour pressure in the model allows at 200 °C in r²SCAN+rVV10; 150 °C in optB88-vdW. That rate is an upper bound, and the pressure can be several powers of ten off, so any etching, onset or end of growth there is unsure. In rev-vdW-DF2 at 100 to 400 °C a dose converts or removes nearly all of the main solid in the one layer within reach, so with a deeper reach it might go on. Near or below the simulated amounts of F*, DFT's layers rebuild the face or react, so their saturation is unsure, and a real face may go on reacting.", "rev-vdW-DF2": 423.0, "r²SCAN+rVV10": 448.0, "optB88-vdW": 448.0, "RPBE": 648.0}, {"member": "tetragonal MoSi₂(110)", "note": "With shared crowding, 373 K. At 250 °C rev-vdW-DF2 favours solid MoF3 after MoF6, by 0.34 eV an atom. The model keeps such atoms on top, for another dose to remove, so a real film may be less pure, or that solid. MoF4 or MoF5 leaves as fast as its vapour pressure in the model allows at 100 to 125 °C in rev-vdW-DF2; 50 to 75 °C in r²SCAN+rVV10; 50 °C in optB88-vdW. That rate is an upper bound, and the pressure can be several powers of ten off, so any etching, onset or end of growth there is unsure. In rev-vdW-DF2 at 125 to 400 °C a dose converts or removes nearly all of the main solid in the one layer within reach, so with a deeper reach it might go on. Near or below the simulated amounts of F*, DFT's layers rebuild the face or react, so their saturation is unsure, and a real face may go on reacting.", "rev-vdW-DF2": 348.0, "r²SCAN+rVV10": 523.0, "optB88-vdW": 348.0, "RPBE": 398.0}, {"member": "tetragonal MoSi₂(112)", "note": "None up to 923 K in RPBE. With shared crowding, 723 K. In rev-vdW-DF2 at 250 to 400 °C a dose converts or removes nearly all of the main solid in the one layer within reach, so with a deeper reach it might go on. Near or below the simulated amounts of F* and Si*, DFT's layers rebuild the face or react, so their saturation is unsure, and a real face may go on reacting.", "rev-vdW-DF2": 573.0, "r²SCAN+rVV10": 598.0, "optB88-vdW": 598.0}], "agreement": {"margin": 25.0, "all methods but RPBE": {"on_each_member's_sign": {"agree": 6, "disagree": 0}, "on_each_pair's_order": {"agree": 10, "disagree": 1, "too_close_to_tell": 4}}, "all methods": {"on_each_member's_sign": {"agree": 6, "disagree": 0}, "on_each_pair's_order": {"agree": 9, "disagree": 2, "too_close_to_tell": 4}}, "r²SCAN+rVV10 against rev-vdW-DF2": {"on_each_member's_sign": {"agree": 6, "disagree": 0}, "on_each_pair's_order": {"agree": 10, "disagree": 1, "too_close_to_tell": 4}, "mean_difference": 70.8, "mean_absolute_difference_as_percent_of_the_mean_size": 16.4, "mean_absolute_difference_in_changes_between_members_as_percent_of_their_mean_size": 53.8}, "optB88-vdW against rev-vdW-DF2": {"on_each_member's_sign": {"agree": 6, "disagree": 0}, "on_each_pair's_order": {"agree": 11, "disagree": 0, "too_close_to_tell": 4}, "mean_difference": 8.33, "mean_absolute_difference_as_percent_of_the_mean_size": 1.9, "mean_absolute_difference_in_changes_between_members_as_percent_of_their_mean_size": 10.0}, "RPBE against rev-vdW-DF2": {"on_each_member's_sign": {"agree": 5, "disagree": 0}, "on_each_pair's_order": {"agree": 6, "disagree": 1, "too_close_to_tell": 3}, "mean_difference": 40.0, "mean_absolute_difference_as_percent_of_the_mean_size": 17.4, "mean_absolute_difference_in_changes_between_members_as_percent_of_their_mean_size": 113.0}}}, {"quantity": "the width of the film's window of self-limited growth up to 400 °C, in K (25 for each temperature in it)", "methods_and_checks": ["Our own mean-field simulations of thermal ALD on one face of the film, every 25 °C from 50 to 650 °C, with rate constants from plane-wave DFT: rev-vdW-DF2's structures and vibrations, and each functional's single points. Doses are 10 Pa of the precursor for 2 s and 100 Pa of each co-reactant for 10 s. optB88-vdW is close kin to rev-vdW-DF2, and RPBE has no dispersion, which can give a molecule a false barrier to landing. The model has only the film's own surface and buries free carbon only where a quantity says so, so it can miss the decomposition that ends a real window. It assumes that by-products never return, so that an uphill cycle can run, that a dose of Si or B limits itself, and that just one layer of a compound film can react in a cycle, and mixes freely. It also assumes that H and a co-reactant's own species don't crowd the precursor's, though in DFT's layers they do. Many windows rest on that, so a note gives rev-vdW-DF2's value with shared crowding where it differs. Each cycle has its own list of steps, whose choice can change a carbon-bearing precursor's growth hundreds of times, and decide whether there is any. A full layer can jam, since a step's products need their whole size in it, which can give a false lack of growth. Growth can be very sensitive to those sizes: making one residue 7% smaller cut one cycle's a hundredfold, and giving fragments that differ only in H their own sizes, in place of one, moved some onsets by over 200 K, in several functionals alike. Growth counts as the film's where it's near its composition, the precursor doesn't go on depositing with its residues, and no one foreign solid stays favoured, with over one atom a nm² of its foreign elements on the face, through all the doses (in unlimited growth, the precursor's) of the last cycle, or of most of the last ones where they swing. One usually is after some dose, so a real film may be impure. Growth doesn't count as self-limited where a longer dose of the precursor, or of a co-reactant with Al or Zn, was found to raise the deposit steeply, to several layers. All four functionals put every checked deposition from a halide, a carbonyl or RuO4 too far uphill, by about half of its enthalpy's mean size, so a lack of growth, or etching, may be false even where they agree. This model missed our pass mark against published processes (70% of each outcome right, and temperatures within 50 K, better than guessing their median and 75% in order). So did an earlier version, whose cases guided its changes. It ran at its own doses, on flat faces, and is fitted to no case, but wasn't built blind to any. Growth counted, self-limited or not, at any temperature that the paper tried, unless one foreign solid stayed favoured. The figures are rev-vdW-DF2's. Its new cases are too few for a pass. Of 6 processes that grew the metal, it grew it in 3, but all of those are just old cases with one more dose. In 6 that grew an oxide or a nitride, it grew no metal, but nothing else either. For 7 precursors, its temperatures of decomposition were a mean 219 K from the published ones (42% of the absolute temperature; +162 K with its sign), or 120 K (23%; +40 K) if their carbon can become graphite, against 85 K for guessing their median. Many of the published ones are only upper bounds, and one is disputed. On the old cases, which are no test of the changes, it grew the metal in 19 of the 24 that did (RPBE in 4, and rev-vdW-DF2 in 2 if every adsorbate crowds every other), and wrongly in 3 of the 11 that didn't. It was off by 78 K (16%; +58 K) in 18 lowest reported temperatures of growth, against 47 K for guessing, and by 267 K (50%; +255 K) in 8 of decomposition, or 126 K (24%; +37 K) with graphite, against 86 K. Temperatures outside 50 to 650 °C count as those ends, and without graphite 9 of the 15 precursors didn't decompose below 650 °C. Most of the processes that grew the metal burn the ligands of Ru, Rh or Ir, and none confirms the model's growth from a chloride, or of a silicide or an aluminide. The model also missed our pass mark on published processes for Co, Cu, Ni, Pt, W and four nitrides, with no silicide or aluminide among them. They were listed beforehand, but the model was then changed after runs on closely related cycles, and a few weren't calculated. In rev-vdW-DF2 it grew the metal in 13 of 15 that did (7 if every adsorbate crowds every other, and 4 in RPBE), though two of those were only a Cu precursor's own decomposition. The count stayed at 13 until more of nitrogen's steps were added, which made it 14, but that came after these results had been seen, so the gain is no test. It grew the metal in just 2 of 12 more that had been set aside as poorer tests. It grew a conducting nitride in 2 of 10 that did, and only from 450 °C. Of 28 that gave an oxide, another nitride or nothing, it wrongly grew the conductor in 11 (4 with that crowding), and nothing in 14. With O₂ or O₃ as the only co-reactant, all 12 processes of Co, Cu, Ni and W really gave oxides, but it gave the metal in 7. It was off by a mean 122 K (23% of the absolute temperature; +89 K with its sign) in 11 lowest reported temperatures of growth, most of all on the nitrides, against 79 K for guessing their median. In 11 temperatures of decomposition, many only bounds and none on Cu or Ni, it was off by 264 K (51%; +264 K), or 135 K (26%; +84 K) with graphite, against 66 K. Those figures count as 650 °C the 2 that didn't grow below that, and the 7 that didn't decompose (1 with graphite)."], "members": [{"member": "Mo(110)", "note": "With shared crowding, 0 K. At 250 °C rev-vdW-DF2 favours solid Si after SiH4, by 2.54 eV an atom. The model keeps such atoms on top, for another dose to remove, so a real film may be less pure, or that solid. MoF5 leaves as fast as its vapour pressure in the model allows at 50 to 75 °C in r²SCAN+rVV10. That rate is an upper bound, and the pressure can be several powers of ten off, so any etching, onset or end of growth there is unsure. At 50 °C in RPBE the cycles don't settle, but swing, and their mean is given. Such swings need the model's uniform layer, and may not be real."}, {"member": "Mo(111)", "note": "With shared crowding, 0 K. The model keeps such atoms on top, for another dose to remove, so a real film may be less pure, or that solid. MoF5 leaves as fast as its vapour pressure in the model allows at 50 to 75 °C in r²SCAN+rVV10. That rate is an upper bound, and the pressure can be several powers of ten off, so any etching, onset or end of growth there is unsure. Whether the film grows up to 400 °C in rev-vdW-DF2 is reversed if a metal atom can join or leave the film with one halogen, as at a kink. Near or below the simulated amounts of F*, DFT's layers rebuild the face or react, so their saturation is unsure, and a real face may go on reacting.", "rev-vdW-DF2": 125.0, "r²SCAN+rVV10": 0.0, "optB88-vdW": 125.0, "RPBE": 25.0}, {"member": "Mo(321)", "note": "With shared crowding, 0 K. At 225 °C rev-vdW-DF2 favours solid MoF3 after MoF6, by 0.09 eV an atom; and MoSi2 after SiH4, by 1.07 eV an atom. The model keeps such atoms on top, for another dose to remove, so a real film may be less pure, or that solid. In the model all sites are alike, and each fragment and top has the best place that was found, so on this face every site can act as the step's edge, and the terraces have no paths of their own. MoF4 or MoF5 leaves as fast as its vapour pressure in the model allows at 50 to 75 and 200 °C in r²SCAN+rVV10; 50 °C in optB88-vdW. That rate is an upper bound, and the pressure can be several powers of ten off, so any etching, onset or end of growth there is unsure. Up to 400 °C the film is etched as MoF4 in only some functionals (400 °C in RPBE), so that may be their error.", "rev-vdW-DF2": 375.0, "optB88-vdW": 375.0}, {"member": "Mo₃Si(110)", "note": "MoF4 leaves as fast as its vapour pressure in the model allows at 225 °C in r²SCAN+rVV10. That rate is an upper bound, and the pressure can be several powers of ten off, so any etching, onset or end of growth there is unsure. In rev-vdW-DF2 at 175 to 400 °C a dose converts or removes nearly all of the main solid in the one layer within reach, so with a deeper reach it might go on. Near or below the simulated amounts of F*, DFT's layers rebuild the face or react, so their saturation is unsure, and a real face may go on reacting.", "rev-vdW-DF2": 0.0, "r²SCAN+rVV10": 0.0, "optB88-vdW": 0.0, "RPBE": 0.0}, {"member": "Mo₅Si₃(110)", "note": "MoF5 leaves as fast as its vapour pressure in the model allows at 50 to 75 °C in r²SCAN+rVV10. That rate is an upper bound, and the pressure can be several powers of ten off, so any etching, onset or end of growth there is unsure. Near or below the simulated amounts of F*, DFT's layers rebuild the face or react, so their saturation is unsure, and a real face may go on reacting.", "rev-vdW-DF2": 0.0, "r²SCAN+rVV10": 0.0, "optB88-vdW": 0.0, "RPBE": 0.0}, {"member": "hexagonal MoSi₂(10-11)", "note": "With shared crowding, 125 K. MoF4 leaves as fast as its vapour pressure in the model allows at 200 °C in r²SCAN+rVV10; 150 °C in optB88-vdW. That rate is an upper bound, and the pressure can be several powers of ten off, so any etching, onset or end of growth there is unsure. In rev-vdW-DF2 at 100 to 400 °C a dose converts or removes nearly all of the main solid in the one layer within reach, so with a deeper reach it might go on. Near or below the simulated amounts of F*, DFT's layers rebuild the face or react, so their saturation is unsure, and a real face may go on reacting.", "rev-vdW-DF2": 275.0, "r²SCAN+rVV10": 250.0, "optB88-vdW": 250.0, "RPBE": 50.0}, {"member": "tetragonal MoSi₂(110)", "note": "With shared crowding, 250 K. At 250 °C rev-vdW-DF2 favours solid MoF3 after MoF6, by 0.34 eV an atom. The model keeps such atoms on top, for another dose to remove, so a real film may be less pure, or that solid. MoF4 or MoF5 leaves as fast as its vapour pressure in the model allows at 100 to 125 °C in rev-vdW-DF2; 50 to 75 °C in r²SCAN+rVV10; 50 °C in optB88-vdW. That rate is an upper bound, and the pressure can be several powers of ten off, so any etching, onset or end of growth there is unsure. In rev-vdW-DF2 at 125 to 400 °C a dose converts or removes nearly all of the main solid in the one layer within reach, so with a deeper reach it might go on. Near or below the simulated amounts of F*, DFT's layers rebuild the face or react, so their saturation is unsure, and a real face may go on reacting.", "r²SCAN+rVV10": 175.0}, {"member": "tetragonal MoSi₂(112)", "note": "With shared crowding, 0 K. In rev-vdW-DF2 at 250 to 400 °C a dose converts or removes nearly all of the main solid in the one layer within reach, so with a deeper reach it might go on. Near or below the simulated amounts of F* and Si*, DFT's layers rebuild the face or react, so their saturation is unsure, and a real face may go on reacting.", "rev-vdW-DF2": 125.0, "r²SCAN+rVV10": 100.0, "optB88-vdW": 100.0, "RPBE": 0.0}]}]}